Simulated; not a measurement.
{"material": "Pmc2₁ AlGaN₂(010) [wurtzite (10-10)] on R-3c Al₂O₃(01-12)", "family": "junctions of semiconductors and insulators", "design": {"substrate": "Al2O3", "film": "AlGaN2", "fit": 1}, "method": "One abrupt interface between two stoichiometric slabs in vacuum, at 0 K, with the film strained to the substrate. Indices are on the axes of each space group's standard setting. Each crystal was relaxed beforehand in r²SCAN+rVV10 in VASP. The learned potential PET-MAD ranked its faces and endings, and with D3 chose the arrangement, and but for magnetic metals and some other magnets set the film's thinning and inner displacements and each slab's far face, which DFT holds as they are. r²SCAN+rVV10 in our DFT code (PAW, 480 eV, dipole correction) relaxed up to 6 Å on each side of the interface, and the same atoms of each slab alone, for up to three pairs of endings. The values are those of the pair with the highest work of separation less the cost of its two cuts, which is the potential's less what the bare slabs gain in DFT. Band edges are those of the unstrained bulk crystals in HSE06, plus any spin–orbit shift from r²SCAN in VASP, lined up by the atoms' potentials in each slab's middle, and followed to the interface along any field there.", "check_against_measurements": {"summary": "The valence offsets were compared with published measurements on 103 pairs, whatever face was measured, and the conduction offsets on 40, many of them derived from measured gaps. They were 0.91 and 0.93 eV off (root mean square). Half of the valence offsets were within 0.38 eV, but 19 missed by over 1 eV, and the worst by 3.9 eV. Sorted afterwards, those with a face that is said to be made neutral by a partly filled plane, or with a warning of a field, did no better than predicting no change, and those with a gap of over 6 eV were about 1.2 eV off. The work and the dipole are unchecked. About a fifth of the library was added after this comparison: most of its magnets, ordered alloys and semimetals, every crystal of over 24 atoms, and those with Pr, Nd or a noble gas.", "properties": {"valence offset": {"bar": "missed, with a mean error in a change of 0.92 eV, against a bar of 0.35 and 1.76 for predicting no change", "least_change_taken_as_resolved": "0.95 eV"}, "conduction offset": {"bar": "missed, with a mean error in a change of 0.70 eV, against a bar of 0.35 and 1.42 for predicting no change", "least_change_taken_as_resolved": "0.95 eV"}}}, "known_limit": "Our DFT code often warns that a k-mesh, which is shifted off Γ, lacks the crystal's symmetry. For 107 bulk crystals with that warning, the HSE06 gaps were within 0.1 eV of VASP's. Its effect on the slabs is untested.", "warnings": ["Under this face, AlGaN₂'s ordered cell has planes with unlike shares of Ga and Al, where a random alloy's are alike. So its bare levels and the values belong to this ordering and ending, and needn't be the alloy's.", "AlGaN₂ is a small ordered cell, which stands for a crystal whose mixed atoms are usually disordered. Its gap and band edges may differ from a random one's by a few tenths of an eV.", "Nothing tests how far the two crystals would react in time, or whether this interface could be grown. Other faces, endings or oxygen contents can give very different values."], "substrate": {"formula": "Al2O3", "space_group": "R-3c", "lattice_lengths_A": [4.749, 4.749, 12.952], "face": "(01-12)", "cells_in_the_ending": 1, "outer_planes_before_relaxing": "O₂, Al₂ at 0.4 Å, O₂ at 1.1 Å, Al₂ at 1.8 Å", "on_the_relaxed_bare_face": "each element's outermost atom lies at a depth of 0.0 Å for O and 0.4 Å for Al", "hse06_gap_eV": 8.2, "r2scan_rvv10_gap_without_spin_orbit_coupling_eV": 7.18, "spin_orbit_coupling_included": false, "bare_ionisation_energy_eV": 8.26, "bare_electron_affinity_eV": 0.06}, "film": {"formula": "AlGaN2", "space_group": "Pmc2_1", "lattice_lengths_A": [3.141, 5.435, 5.088], "face": "(010)", "cells_in_the_ending": 1, "outer_planes_before_relaxing": "GaN, AlN at 0.9 Å, AlN at 2.7 Å", "on_the_relaxed_bare_face": "each element's outermost atom lies at a depth of 0.0 Å for N, 0.2 Å for Ga and 0.7 Å for Al", "note": "The lattice lengths are the unstrained crystal's, and the bare levels the strained film's.", "hse06_gap_eV": 4.39, "r2scan_rvv10_gap_without_spin_orbit_coupling_eV": 3.55, "spin_orbit_coupling_included": true, "bare_ionisation_energy_eV": 6.84, "bare_electron_affinity_eV": 2.45}, "fit": "3 cells of AlGaN₂(010) on 2 of Al₂O₃(01-12), with [001] along [01-1-1], in 48.6 Å² and 196 atoms; the film is strained by +0.8% and +0.5% in the plane and −0.4% along its normal", "values": {"valence_offset_eV": 1.38, "conduction_offset_eV": -2.43, "work_of_separation_J_per_m2": 1.26, "shortest_distance_across_A": 1.92, "interface_dipole_eV": -0.04, "alignment": "straddling (type I), with the lower conduction edge in AlGaN₂ and the higher valence edge in AlGaN₂"}, "standard_errors": {}, "definitions": {"valence_offset_eV": "The film's valence edge less the substrate's.", "conduction_offset_eV": "The film's conduction edge less the substrate's.", "work_of_separation_J_per_m2": "The energy to part the interface into two relaxed slabs, with the film still strained.", "shortest_distance_across_A": "The shortest distance between an atom of the substrate and one of the film.", "interface_dipole_eV": "How far joining raises the film's levels against the substrate's, from where a common vacuum level puts them."}, "search": ["the learned potential PET-MAD, with D3's dispersion, relaxed 32 placings, and has a work of separation of 1.31 J/m² for this one", "Al₂O₃ ends, before relaxing and in one cell of its face, in O₂, Al₂ at 0.4 Å, O₂ at 1.1 Å, Al₂ at 1.8 Å", "AlGaN₂ ends, before relaxing and in one cell of its face, in GaN, AlN at 0.9 Å, AlN at 2.7 Å", "AlGaN₂'s indices are on its ordered cell's axes, and its (010) is the (10-10) face of its parent wurtzite"], "other_endings": [], "bonding": "shortest distance across 1.92 Å (Ga–O, the film's atom first); contacts within 1.17 times their covalent radii and 0.7 Å of both atoms' shortest: Ga–O 4.1 per nm² at 1.92–2.14 Å, N–Al 4.1 per nm² at 2.00–2.06 Å", "structure": {"cell_A": [[0.0, 5.115, 0.0], [-9.498, 0.0, 0.0], [0.0, 0.0, 51.2]], "symbols": "O O Al Al O O Al Al O O O O Al Al O O Al Al O O O O Al Al O O Al Al O O O O Al Al O O Al Al O O O O Al Al O O Al Al O O O O Al Al O O Al Al O O O O Al Al O O Al Al O O O O Al Al O O Al Al O O O O Al Al O O Al Al O O O O Al Al O O Al Al O O Ga N Al N N Al N Ga Ga N Al N N Al N Ga Ga N Al N N Al N Ga Ga N Al N N Al N Ga Ga N Al N N Al N Ga Ga N Al N N Al N Ga Ga N Al N N Al N Ga Ga N Al N N Al N Ga Ga N Al N N Al N Ga Ga N Al N N Al N Ga Ga N Al N N Al N Ga Ga N Al N N Al N Ga", "substrate_atoms": 100, "positions_from_the_learned_potential_A": [[-1.61, 1.02, 6.81], [-0.77, 3.57, 6.81], [-0.13, 0.12, 7.22], [-2.24, 2.68, 7.22], [-3.3, 4.15, 7.72], [-3.82, 1.6, 7.72], [-2.39, 0.47, 8.5], [-4.73, 3.03, 8.5], [-0.73, 4.85, 8.95], [-1.64, 2.29, 8.95], [-4.01, 3.12, 10.22], [-3.11, 0.56, 10.22], [-2.37, 2.35, 10.61], [-0.0, 4.91, 10.61], [-0.92, 1.23, 11.32], [-1.45, 3.79, 11.32], [-4.75, 2.68, 12.02], [-2.37, 0.12, 12.02], [-3.1, 1.91, 12.38], [-4.02, 4.47, 12.38], [-1.65, 0.21, 13.72], [-0.73, 2.76, 13.72], [-0.0, 4.55, 14.08], [-2.37, 2.0, 14.08], [-3.29, 3.44, 14.79], [-3.83, 0.88, 14.79], [-2.37, 4.88, 15.5], [-4.75, 2.32, 15.5], [-0.73, 4.11, 15.85], [-1.65, 1.56, 15.85], [-4.02, 2.41, 17.2], [-3.1, 4.97, 17.2], [-2.37, 1.64, 17.55], [-0.0, 4.2, 17.55], [-0.93, 0.53, 18.25], [-1.46, 3.09, 18.23], [-4.75, 1.97, 19.0], [-2.38, 4.53, 18.97], [-3.11, 1.21, 19.38], [-4.01, 3.76, 19.35], [-1.66, 4.54, 20.62], [-0.74, 2.07, 20.65], [-0.02, 3.78, 21.01], [-2.39, 1.36, 21.13], [-3.31, 2.77, 21.94], [-3.86, 0.17, 21.94], [-2.25, 4.24, 22.32], [-4.97, 1.54, 22.74], [-0.7, 3.37, 22.88], [-1.56, 0.74, 22.68], [-6.36, 1.02, 6.81], [-5.51, 3.57, 6.81], [-4.88, 0.12, 7.22], [-6.99, 2.68, 7.22], [-8.05, 4.15, 7.72], [-8.57, 1.6, 7.72], [-7.14, 0.47, 8.5], [-9.48, 3.03, 8.5], [-5.48, 4.85, 8.95], [-6.39, 2.29, 8.95], [-8.76, 3.12, 10.22], [-7.86, 0.56, 10.22], [-7.12, 2.35, 10.61], [-4.75, 4.91, 10.61], [-5.67, 1.23, 11.32], [-6.2, 3.79, 11.32], [-9.5, 2.68, 12.02], [-7.12, 0.12, 12.02], [-7.85, 1.91, 12.38], [-8.77, 4.47, 12.38], [-6.4, 0.21, 13.72], [-5.48, 2.76, 13.72], [-4.75, 4.55, 14.08], [-7.12, 2.0, 14.08], [-8.04, 3.44, 14.79], [-8.58, 0.88, 14.79], [-7.12, 4.88, 15.5], [-9.5, 2.32, 15.5], [-5.48, 4.11, 15.85], [-6.4, 1.56, 15.85], [-8.77, 2.41, 17.2], [-7.85, 4.97, 17.2], [-7.12, 1.64, 17.55], [-4.75, 4.2, 17.55], [-5.66, 0.54, 18.24], [-6.2, 3.08, 18.23], [-0.02, 1.97, 18.97], [-7.12, 4.52, 18.93], [-7.85, 1.21, 19.32], [-8.76, 3.75, 19.32], [-6.35, 4.56, 20.56], [-5.46, 2.07, 20.68], [-4.71, 3.81, 21.09], [-7.12, 1.33, 21.0], [-8.07, 2.72, 21.79], [-8.62, 0.11, 21.72], [-7.11, 4.22, 22.17], [-9.48, 1.54, 22.62], [-5.62, 3.4, 22.81], [-6.53, 0.73, 22.63], [-8.81, 0.83, 44.19], [-8.81, 4.15, 44.39], [-0.89, 3.57, 43.65], [-0.89, 1.67, 43.55], [-0.89, 4.21, 41.81], [-0.89, 0.99, 41.73], [-8.81, 1.6, 40.92], [-8.81, 3.57, 40.89], [-8.81, 1.0, 39.06], [-8.81, 4.15, 39.03], [-0.9, 3.56, 38.16], [-0.9, 1.66, 38.13], [-0.9, 4.22, 36.4], [-0.9, 1.0, 36.36], [-8.81, 1.59, 35.5], [-8.81, 3.56, 35.47], [-8.81, 1.0, 33.64], [-8.81, 4.15, 33.61], [-0.9, 3.56, 32.75], [-0.9, 1.66, 32.71], [-0.9, 4.22, 30.98], [-0.9, 1.0, 30.95], [-8.81, 1.59, 30.09], [-8.81, 3.56, 30.05], [-8.77, 1.01, 28.21], [-8.78, 4.15, 28.19], [-0.87, 3.55, 27.42], [-0.85, 1.66, 27.34], [-0.89, 4.25, 25.66], [-0.88, 1.01, 25.53], [-8.86, 1.57, 24.51], [-9.0, 3.47, 24.65], [-2.48, 0.83, 44.19], [-2.48, 4.15, 44.39], [-4.06, 3.57, 43.65], [-4.06, 1.67, 43.55], [-4.06, 4.21, 41.81], [-4.06, 0.99, 41.73], [-2.48, 1.6, 40.92], [-2.48, 3.57, 40.89], [-2.48, 1.0, 39.06], [-2.48, 4.15, 39.03], [-4.06, 3.56, 38.16], [-4.06, 1.66, 38.13], [-4.06, 4.22, 36.4], [-4.06, 1.0, 36.36], [-2.48, 1.59, 35.5], [-2.48, 3.56, 35.47], [-2.48, 1.0, 33.64], [-2.48, 4.15, 33.61], [-4.06, 3.56, 32.75], [-4.06, 1.66, 32.71], [-4.06, 4.22, 30.98], [-4.06, 1.0, 30.95], [-2.48, 1.59, 30.09], [-2.48, 3.56, 30.05], [-2.46, 1.01, 28.24], [-2.48, 4.15, 28.2], [-4.1, 3.54, 27.43], [-4.08, 1.66, 27.42], [-4.1, 4.24, 25.64], [-4.03, 1.01, 25.67], [-2.5, 1.64, 24.99], [-2.49, 3.42, 25.12], [-5.64, 0.83, 44.19], [-5.64, 4.15, 44.39], [-7.23, 3.57, 43.65], [-7.23, 1.67, 43.55], [-7.23, 4.21, 41.81], [-7.23, 0.99, 41.73], [-5.64, 1.6, 40.92], [-5.64, 3.57, 40.89], [-5.64, 1.0, 39.06], [-5.64, 4.15, 39.03], [-7.23, 3.56, 38.16], [-7.23, 1.66, 38.13], [-7.23, 4.22, 36.4], [-7.23, 1.0, 36.36], [-5.64, 1.59, 35.5], [-5.64, 3.56, 35.47], [-5.64, 1.0, 33.64], [-5.64, 4.15, 33.61], [-7.23, 3.56, 32.75], [-7.23, 1.66, 32.71], [-7.23, 4.22, 30.98], [-7.23, 1.0, 30.95], [-5.64, 1.59, 30.09], [-5.64, 3.56, 30.05], [-5.7, 1.01, 28.22], [-5.7, 4.15, 28.17], [-7.25, 3.54, 27.26], [-7.23, 1.64, 27.16], [-7.3, 4.2, 25.37], [-7.19, 1.01, 25.28], [-5.47, 1.59, 24.71], [-5.61, 3.48, 24.74]], "relaxed_positions_A": [[-1.61, 1.02, 6.81], [-0.77, 3.57, 6.81], [-0.13, 0.12, 7.22], [-2.24, 2.68, 7.22], [-3.3, 4.15, 7.72], [-3.82, 1.6, 7.72], [-2.39, 0.47, 8.5], [-4.73, 3.03, 8.5], [-0.73, 4.85, 8.95], [-1.64, 2.29, 8.95], [-4.01, 3.12, 10.22], [-3.11, 0.56, 10.22], [-2.37, 2.35, 10.61], [-0.0, 4.91, 10.61], [-0.92, 1.23, 11.32], [-1.45, 3.79, 11.32], [-4.75, 2.68, 12.02], [-2.37, 0.12, 12.02], [-3.1, 1.91, 12.38], [-4.02, 4.47, 12.38], [-1.65, 0.21, 13.72], [-0.73, 2.76, 13.72], [0.0, 4.55, 14.08], [-2.37, 2.0, 14.08], [-3.29, 3.44, 14.79], [-3.83, 0.88, 14.79], [-2.37, 4.88, 15.5], [-4.75, 2.32, 15.5], [-0.73, 4.11, 15.85], [-1.65, 1.56, 15.85], [-4.02, 2.41, 17.2], [-3.1, 4.97, 17.2], [-2.37, 1.64, 17.55], [0.0, 4.2, 17.55], [-0.93, 0.53, 18.26], [-1.46, 3.09, 18.24], [-4.75, 1.97, 19.0], [-2.38, 4.53, 18.96], [-3.11, 1.2, 19.38], [-4.01, 3.75, 19.36], [-1.66, 4.54, 20.62], [-0.74, 2.07, 20.66], [-0.02, 3.78, 21.02], [-2.38, 1.35, 21.12], [-3.31, 2.77, 21.93], [-3.86, 0.17, 21.93], [-2.26, 4.24, 22.32], [-4.96, 1.55, 22.71], [-0.71, 3.37, 22.89], [-1.57, 0.74, 22.69], [-6.36, 1.02, 6.81], [-5.51, 3.57, 6.81], [-4.88, 0.12, 7.22], [-6.99, 2.68, 7.22], [-8.05, 4.15, 7.72], [-8.57, 1.6, 7.72], [-7.14, 0.47, 8.5], [-9.48, 3.03, 8.5], [-5.48, 4.85, 8.95], [-6.39, 2.29, 8.95], [-8.76, 3.12, 10.22], [-7.86, 0.56, 10.22], [-7.12, 2.35, 10.61], [-4.75, 4.91, 10.61], [-5.67, 1.23, 11.32], [-6.2, 3.79, 11.32], [-9.5, 2.68, 12.02], [-7.12, 0.12, 12.02], [-7.85, 1.91, 12.38], [-8.77, 4.47, 12.38], [-6.4, 0.21, 13.72], [-5.48, 2.76, 13.72], [-4.75, 4.55, 14.08], [-7.12, 2.0, 14.08], [-8.04, 3.44, 14.79], [-8.58, 0.88, 14.79], [-7.12, 4.88, 15.5], [-9.5, 2.32, 15.5], [-5.48, 4.11, 15.85], [-6.4, 1.56, 15.85], [-8.77, 2.41, 17.2], [-7.85, 4.97, 17.2], [-7.12, 1.64, 17.55], [-4.75, 4.2, 17.55], [-5.66, 0.53, 18.25], [-6.2, 3.08, 18.24], [-0.02, 1.97, 18.97], [-7.12, 4.52, 18.93], [-7.86, 1.21, 19.33], [-8.76, 3.75, 19.32], [-6.36, 4.56, 20.56], [-5.46, 2.07, 20.69], [-4.72, 3.81, 21.08], [-7.12, 1.33, 21.0], [-8.07, 2.72, 21.79], [-8.62, 0.11, 21.73], [-7.1, 4.23, 22.18], [-9.49, 1.54, 22.62], [-5.62, 3.4, 22.81], [-6.53, 0.73, 22.64], [-8.79, 0.82, 44.2], [-8.79, 4.13, 44.41], [-0.88, 3.56, 43.66], [-0.88, 1.66, 43.56], [-0.88, 4.2, 41.82], [-0.88, 0.97, 41.74], [-8.79, 1.58, 40.93], [-8.79, 3.56, 40.91], [-8.8, 0.98, 39.07], [-8.79, 4.13, 39.04], [-0.88, 3.54, 38.18], [-0.88, 1.65, 38.14], [-0.88, 4.21, 36.41], [-0.88, 0.99, 36.38], [-8.79, 1.57, 35.52], [-8.79, 3.54, 35.48], [-8.8, 0.98, 33.65], [-8.79, 4.13, 33.62], [-0.88, 3.54, 32.76], [-0.88, 1.65, 32.73], [-0.88, 4.21, 31.0], [-0.88, 0.99, 30.96], [-8.79, 1.57, 30.1], [-8.79, 3.54, 30.07], [-8.75, 0.99, 28.22], [-8.76, 4.14, 28.21], [-0.85, 3.54, 27.43], [-0.83, 1.66, 27.36], [-0.87, 4.25, 25.68], [-0.86, 1.01, 25.55], [-8.85, 1.56, 24.51], [-8.99, 3.46, 24.65], [-2.46, 0.82, 44.2], [-2.46, 4.13, 44.41], [-4.05, 3.56, 43.66], [-4.04, 1.66, 43.56], [-4.05, 4.2, 41.82], [-4.05, 0.97, 41.74], [-2.46, 1.58, 40.93], [-2.46, 3.56, 40.91], [-2.46, 0.98, 39.07], [-2.46, 4.13, 39.04], [-4.05, 3.54, 38.18], [-4.05, 1.65, 38.14], [-4.05, 4.21, 36.41], [-4.05, 0.99, 36.38], [-2.46, 1.57, 35.52], [-2.46, 3.54, 35.48], [-2.46, 0.98, 33.65], [-2.46, 4.13, 33.62], [-4.05, 3.54, 32.76], [-4.05, 1.65, 32.73], [-4.05, 4.21, 31.0], [-4.05, 0.99, 30.96], [-2.46, 1.57, 30.1], [-2.46, 3.54, 30.07], [-2.44, 1.0, 28.25], [-2.47, 4.14, 28.22], [-4.08, 3.53, 27.43], [-4.07, 1.65, 27.44], [-4.08, 4.25, 25.64], [-4.02, 1.02, 25.67], [-2.47, 1.65, 25.01], [-2.47, 3.43, 25.11], [-5.63, 0.82, 44.2], [-5.63, 4.13, 44.41], [-7.21, 3.56, 43.66], [-7.21, 1.66, 43.56], [-7.21, 4.2, 41.82], [-7.21, 0.97, 41.74], [-5.63, 1.58, 40.93], [-5.63, 3.56, 40.91], [-5.63, 0.98, 39.07], [-5.63, 4.13, 39.04], [-7.21, 3.54, 38.18], [-7.21, 1.65, 38.14], [-7.21, 4.21, 36.41], [-7.21, 0.99, 36.38], [-5.63, 1.57, 35.52], [-5.63, 3.54, 35.48], [-5.63, 0.98, 33.65], [-5.63, 4.13, 33.62], [-7.21, 3.54, 32.76], [-7.21, 1.65, 32.73], [-7.21, 4.21, 31.0], [-7.21, 0.99, 30.96], [-5.63, 1.57, 30.1], [-5.63, 3.54, 30.07], [-5.68, 0.99, 28.23], [-5.69, 4.13, 28.19], [-7.24, 3.54, 27.26], [-7.22, 1.63, 27.17], [-7.28, 4.19, 25.37], [-7.18, 1.0, 25.27], [-5.45, 1.59, 24.72], [-5.59, 3.48, 24.73]], "largest_force_eV_per_A": 0.053}, "run_times": ["structure search with the learned potential PET-MAD and D3 (196 atoms): 394 s on 16 vCPUs (Intel Xeon).", "r²SCAN+rVV10 potentials and edges of a bulk crystal in our DFT code, 2 runs (8 to 10 atoms): 5 to 8 s each on 16 vCPUs (AMD EPYC).", "HSE06 band edges of a bulk crystal in our DFT code, 2 runs (8 to 10 atoms): 7 to 20 s each on 16 vCPUs (AMD EPYC, Intel Xeon).", "r²SCAN+rVV10 relaxation of a slab in our DFT code, 3 runs (96 to 196 atoms): 53 to 536 s each on 16 vCPUs (AMD EPYC).", "r²SCAN+rVV10 single point of a slab in our DFT code, 3 runs (96 to 196 atoms): 18 to 99 s each on 16 vCPUs (AMD EPYC, Intel Xeon)."]}